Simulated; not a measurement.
{"property": "nucleation of a metal on a surface: a small cluster, flat against heaped", "metal": "In", "atoms": 4, "substrate": "bare ZrN(100)", "series": ["In clusters on bare ZrN(100), by the number of atoms", "Clusters of 4 atoms on bare ZrN(100), by the metal", "Clusters of 4 In atoms, by the substrate"], "slab": "The slab was cut from the bulk crystal, with 4 atomic layers. The lowest 2 are held at the bulk's places. Its cell has 104 atoms. ", "method": "Plane-wave PAW DFT, with a dipole correction, a 3×3 k-mesh and 0.15 eV of Gaussian smearing, from which the energies are extrapolated to none. r²SCAN+rVV10 (cutoff 510 eV) chose the structures. RPBE (510 eV) and PBEsol (510 eV) relaxed those again wherever they give a value, with no wider search. All are on r²SCAN+rVV10's lattice. In the DFT code each final energy had a search for lower electronic states with collinear spins, which doesn't try every magnetic order. There is no spin–orbit, zero-point or thermal term, and no vibrations were calculated. The free atom is in each method's lowest state, which needn't be the real atom's.", "search": "The learned potentials PET-MAD-S v1.6.0 and PET-OMat-S v1.0.0 (with D3) and a third one relaxed 466 random, grown and altered starts, and any that split or came within 4.3 Å of its periodic image was dropped. r²SCAN+rVV10 at 450 eV on a 2×2 k-mesh shifted off Γ began to relax 13 of their low structures, and went on with 4, of which 1 had the full settings. A potential also chose some of the relaxations' steps, but every structure here ends on DFT's own forces (at most 0.06 eV/Å, or 0.08 in the other relaxed methods).", "definitions": "A cluster is heaped if an atom sits on top of others, or stands over 1.2 Å above one and clearly further from the slab, so an upright one counts. Any other is called flat, and can be tilted, puckered or even three-dimensional. Either may be a saddle. One under which a bond of the slab has parted counts apart, as reacted. Reactions, alloying and defects weren't searched for. But for their difference, the energies are of the lower of flat and heaped, and a positive binding is a gain.", "known_errors": "This method missed our own marks against measurements. In r²SCAN+rVV10, dimers' binding on metals had a median error of 47% (0.09 eV; always guessing the measured median gives 34%), too strong in 6 of 14, with the right sign in 10 of 11 changes over 0.1 eV. Lone atoms' binding, nearly all on metals, had a median error of 26% (0.53 eV; always guessing the measured median gives 15%), too strong in 21 of 26, with the right sign in 48 of 62 changes over 0.1 eV. Whether the flat cluster of six is the lower gave the observed wetting in 50 of 59 pairs, and wrongly said 'wets' in 9 and 'does not wet' in 0, while guessing that metals alone are wetted gets 50. No nitride, silica or passivated face was among these. A search of twice the effort from another seed, on 25 random pairs of this sort, ended over 0.1 eV lower for 8 of 129 structures and as much higher for 1 (by at most 1.2 eV, or 11% of that one's binding against free atoms). It found 6 forms that the first hadn't, and missed 3. With a denser mesh (and a metal one layer thicker) or a wider sheet, the binding per atom of 12 clusters of four against free atoms moved by at most 0.09 eV (2%). Heaped less flat moved by at most 0.11 eV (10% of its mean size), but for one case whose new search missed the lowest heap, by 2.0 eV.", "energies_eV": {"binding per atom, against lone adatoms": {"r²SCAN+rVV10": 0.33, "RPBE": 0.38, "PBEsol": 0.46}, "binding of the last atom, against a lone adatom": {"r²SCAN+rVV10": 0.58, "RPBE": 0.66, "PBEsol": 0.82}, "binding per atom, against free atoms": {"r²SCAN+rVV10": 2.93, "RPBE": 1.99, "PBEsol": 2.83}, "binding against two clusters, of 2 and 2 atoms": {"r²SCAN+rVV10": 0.29, "RPBE": 0.4, "PBEsol": 0.56}}, "agreement_on_the_sign": {"binding per atom, against lone adatoms": "all 3 methods agree"}, "forms_not_found": {"heaped": "Of the heaped structures that r²SCAN+rVV10 followed, 2 became flat."}, "structures_in_r²SCAN+rVV10": {"surface_cell_ang": [[11.67, 0.0], [0.0, 11.67]], "flat": {"shape": "planar", "raised_atoms": 0, "distances_between_neighbours_ang": [3.23, 3.23, 3.23, 3.23], "each_atom's_nearest_in_the_slab_ang": ["N 2.41", "N 2.41", "N 2.41", "N 2.41"], "heights_over_the_clean_slab's_highest_atom_but_H_ang": [2.25, 2.25, 2.25, 2.25], "largest_move_of_a_slab_atom_but_H_ang": 0.15, "bader_charge_e": -0.81, "atoms'_Hirshfeld_moments_muB": [0.0, 0.0, 0.0, 0.0], "moment_of_the_cell_muB": 0.0, "work_function_eV": 3.49, "binding_within_the_cluster_lifted_off_and_frozen_eV": 4.68, "binding_of_that_frozen_cluster_to_the_slab_eV": 7.03, "distance_to_its_periodic_image_ang": 7.2, "atoms_from_its_middle_ang": ["In 2.24 0.45 0.00", "In 0.45 -2.24 0.00", "In -0.45 2.24 0.00", "In -2.24 -0.45 0.00"], "nearest_slab_atoms_ang": ["N -0.45 2.23 -2.41", "N 0.45 -2.23 -2.41", "N -2.23 -0.45 -2.41", "N 2.23 0.45 -2.41", "Zr 0.00 0.00 -2.31", "Zr -2.73 1.82 -2.31", "Zr 1.82 2.73 -2.31", "Zr 2.73 -1.82 -2.31", "Zr -1.82 -2.73 -2.31", "Zr -0.90 4.51 -2.32", "Zr 0.90 -4.51 -2.32", "Zr -4.51 -0.90 -2.32", "Zr 4.51 0.90 -2.32"]}}, "lone_adatom": {"binding_against_the_free_atom_eV": {"r²SCAN+rVV10": 2.6, "RPBE": 1.61, "PBEsol": 2.36}, "in_r²SCAN+rVV10": {"each_atom's_nearest_in_the_slab_ang": ["N 2.32"], "heights_over_the_clean_slab's_highest_atom_but_H_ang": [2.15], "largest_move_of_a_slab_atom_but_H_ang": 0.17, "bader_charge_e": -0.47, "atoms'_Hirshfeld_moments_muB": [0.0], "moment_of_the_cell_muB": 0.0, "work_function_eV": 3.06}}, "free_atom's_unpaired_electrons": {"r²SCAN+rVV10": 1.0, "RPBE": 1.0, "PBEsol": 1.0}, "clean_slab_in_r²SCAN+rVV10": {"work_function_eV": 2.29}, "other_runs": "Those of the lone adatom, the clean slab and the other references are in this pair's record of two atoms, and each smaller cluster's in its own.", "run_times": ["relaxations with a learned potential, and not DFT, 4 runs (108 atoms): 1 to 12 s each on one shared H100.", "search for a cluster's structures on the learned potential PET-MAD-S v1.6.0 (108 atoms): 367 s on 8 vCPUs (Intel Xeon).", "search for a cluster's structures on the learned potential PET-OMat-S v1.0.0 (108 atoms): 414 s on 8 vCPUs (AMD EPYC).", "r²SCAN+rVV10 points of a first look at a cluster, in the DFT code, 4 runs (108 atoms): 99 to 149 s each on 8 vCPUs (AMD EPYC, AMD EPYC 9755).", "r²SCAN+rVV10 points of a first look at a cluster (first steps chosen on PET-OMat-S v1.0.0, corrected to them), in the DFT code, 6 runs (108 atoms): 120 to 341 s each on 8 vCPUs (AMD EPYC, AMD EPYC 9755).", "r²SCAN+rVV10 points of a first look at a cluster (first steps chosen on PET-MAD-S v1.6.0, corrected to them), in the DFT code, 3 runs (108 atoms): 125 to 252 s each on 8 vCPUs (AMD EPYC, AMD EPYC 9755, Intel Xeon).", "r²SCAN+rVV10 points that relax a cluster (first steps chosen on PET-OMat-S v1.0.0, corrected to them), in the DFT code, 2 runs (108 atoms): 201 to 400 s each on 8 vCPUs (AMD EPYC).", "r²SCAN+rVV10 points that relax a cluster (first steps chosen on PET-MAD-S v1.6.0, corrected to them), in the DFT code (108 atoms): 563 s on 8 vCPUs (Intel Xeon).", "r²SCAN+rVV10 points that relax a cluster, with the search for lower states, in the DFT code (108 atoms): 1,046 s on 32 vCPUs (AMD EPYC).", "RPBE points that relax a cluster, with the search for lower states, in the DFT code (108 atoms): 556 s on 32 vCPUs (Intel Xeon).", "PBEsol points that relax a cluster, with the search for lower states, in the DFT code (108 atoms): 213 s on 32 vCPUs (AMD EPYC).", "r²SCAN+rVV10 single points of a cluster lifted off its slab, with the search for lower states, in the DFT code (4 atoms): 111 s on 8 vCPUs (AMD EPYC)."]}